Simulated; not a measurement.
{"material": "Pm-3m LaSn₃(110) on Imma Zn₂SnO₄(010) [spinel (110)]", "family": "metals on semiconductors and insulators", "design": {"substrate": "Zn2SnO4", "film": "LaSn3", "fit": 1}, "method": "One abrupt interface between two stoichiometric slabs in vacuum, at 0 K, with the film strained to the substrate. Indices are on the axes of each space group's standard setting. Each crystal was relaxed beforehand in r²SCAN+rVV10 in VASP. The learned potential PET-MAD ranked its faces and endings, and with D3 chose the arrangement, and but for magnetic metals and some other magnets set the film's thinning and inner displacements and each slab's far face, which DFT holds as they are. r²SCAN+rVV10 in our DFT code (PAW, 480 eV, dipole correction) relaxed up to 6 Å on each side of the interface, and the same atoms of each slab alone, for up to three pairs of endings. The values are those of the pair with the highest work of separation less the cost of its two cuts, which is the potential's less what the bare slabs gain in DFT. Band edges are those of the unstrained bulk crystals in HSE06, plus any spin–orbit shift from r²SCAN in VASP, lined up by the atoms' potentials in each slab's middle, and followed to the interface along any field there.", "check_against_measurements": {"summary": "The barriers were compared with published measurements on 249 pairs, whatever face was measured and with a pair's two barriers related by its measured gap, and were 0.45 eV off for electrons and 0.53 for holes (root mean square), with the largest misses on wide gaps. Their differences between two substrates under one metal beat predicting none, though for electrons only narrowly without the gaps of over 5 eV, but those between two metals on one substrate didn't: they were 0.44 eV off against 0.38, though 70% of those measured at 0.2 eV or more had the right sign. The works were compared with those of 62 pairs, mostly from liquid drops on ceramics or glass and then raised by 28% (the median by which the solid metals' calculated surface energies exceed their liquids' measured surface tensions), and were 0.76 J/m² too high on average, most of all on nitrides, SiC and diamond, and their differences were worse than predicting none (1.04 against 0.54 J/m²). The dipole is unchecked. Where two metals' barriers were calculated to differ by 0.65 eV or more, the measured difference was typically a third of that, so a ranking of metals is the calculation's, and may not hold in real contacts. The 25 electron barriers that were calculated at 0.6 eV or less, with 1.5 eV or more for holes, were 0.5 eV too low on average. About a fifth of the library was added after this comparison: most of its magnets, ordered alloys and semimetals, every crystal of over 24 atoms, and those with Pr, Nd or a noble gas. Eleven electron barriers with those metals, seven of them Cr's, were then 0.77 eV off, or 0.43 without Cr on BN, which was 2.2 eV too low. Three more were stopped unfinished.", "properties": {"electron barrier": {"bar": "missed, with an error in a change of substrate of 0.63 eV, against a bar of 0.40 and 1.31 for predicting no change", "least_change_taken_as_resolved": "0.65 eV"}, "hole barrier": {"bar": "missed, with an error in a change of substrate of 0.80 eV, against a bar of 0.40 and 1.71 for predicting no change", "least_change_taken_as_resolved": "0.8 eV"}}, "failed": {"a barrier's change between two metals on one substrate": "an error of 0.44 eV, against a bar of 0.40 and 0.38 for predicting no change", "work of separation": "an error in a change of 1.04 J/m², against a bar of 0.45 and 0.54 for predicting no change"}}, "known_limit": "Against measurements of liquid metals on crystals with a gap, this method's works of separation did worse than predicting no change. They are those of ideal, clean faces, and can be many times the measured ones, above all on diamond, SiC and nitrides. Our DFT code often warns that a k-mesh, which is shifted off Γ, lacks the crystal's symmetry. For 107 bulk crystals with that warning, the HSE06 gaps were within 0.1 eV of VASP's. Its effect on the slabs is untested.", "warnings": ["Zn₂SnO₄ is a small ordered cell, which stands for a crystal whose mixed atoms are usually disordered. Its gap and band edges may differ from a random one's by a few tenths of an eV.", "Nothing tests how far the two crystals would react in time, or whether this interface could be grown. Other faces, endings or oxygen contents can give very different values."], "caution": "Some of these results are doubtful; see the notes after them.", "substrate": {"formula": "Zn2SnO4", "space_group": "Imma", "lattice_lengths_A": [5.984, 6.236, 8.66], "face": "(010)", "cells_in_the_ending": 1, "outer_planes_before_relaxing": "Sn₂O₄, Zn₄O₄ at 1.7 Å", "on_the_relaxed_bare_face": "each element's outermost atom lies at a depth of 0.0 Å for O, 0.2 Å for Sn and 1.5 Å for Zn", "hse06_gap_eV": 2.82, "r2scan_rvv10_gap_without_spin_orbit_coupling_eV": 1.53, "spin_orbit_coupling_included": true, "bare_ionisation_energy_eV": 7.07, "bare_electron_affinity_eV": 4.26}, "film": {"formula": "LaSn3", "space_group": "Pm-3m", "lattice_lengths_A": [4.781, 4.781, 4.781], "face": "(110)", "cells_in_the_ending": 1, "outer_planes_before_relaxing": "LaSn, Sn₂ at 1.7 Å", "on_the_relaxed_bare_face": "each element's outermost atom lies at a depth of 0.0 Å for Sn and 0.3 Å for La", "note": "The lattice lengths are the unstrained crystal's, and the bare levels the strained film's.", "bare_work_function_eV": 3.33}, "fit": "3 cells of LaSn₃(110) on 2 of Zn₂SnO₄(010), with [1-11] along [001], in 103.6 Å² and 272 atoms; the film is strained by +4.6% and +2.2% in the plane and −2.0% along its normal", "values": {"electron_barrier_eV": 0.14, "hole_barrier_eV": 2.68, "work_of_separation_J_per_m2": 2.63, "shortest_distance_across_A": 2.1, "interface_dipole_eV": -1.06}, "standard_errors": {"electron_barrier_eV": 0.2, "hole_barrier_eV": 0.2, "interface_dipole_eV": 0.2}, "definitions": {"electron_barrier_eV": "The substrate's conduction edge less the Fermi level.", "hole_barrier_eV": "The Fermi level less the substrate's valence edge.", "work_of_separation_J_per_m2": "The energy to part the interface into two relaxed slabs, with the film still strained.", "shortest_distance_across_A": "The shortest distance between an atom of the substrate and one of the film.", "interface_dipole_eV": "How far joining raises the film's levels against the substrate's, from where a common vacuum level puts them.", "standard_errors": "Rough allowances for tied endings, a field in a slab, charge in r²SCAN's bands or a semimetal's gap on the k-mesh. They aren't statistical, and leave out the method's own error."}, "search": ["the learned potential PET-MAD, with D3's dispersion, relaxed 48 placings of 6 pairs of endings, and has a work of separation of 2.68 J/m² for this one", "Zn₂SnO₄ ends, before relaxing and in one cell of its face, in Sn₂O₄, Zn₄O₄ at 1.7 Å", "LaSn₃ ends, before relaxing and in one cell of its face, in LaSn, Sn₂ at 1.7 Å", "Zn₂SnO₄'s indices are on its ordered cell's axes, and its (010) is the (110) face of its parent spinel"], "other_endings": ["in the same DFT with LaSn₃ ending in Sn, LaSn at 1.7 Å (the cut goes through a plane of Sn₂, and leaves it partly filled, with Sn), which ranks 0.66 J/m² behind: electron barrier 0.08 eV, hole barrier 2.74 eV, dipole −0.39 eV and work of separation 2.01 J/m², with a bare work function of 3.95 eV for LaSn₃ and Sn–O nearest across (its joined cell's furthest atom, of Sn, moved 2.45 Å; less sure, for charge in r²SCAN's own bands, a rearranged joined cell, a rearranged bare slab, the start of a reaction or of mixing and a slab that may have changed form)", "in the same DFT with LaSn₃ ending in Sn₂, LaSn at 1.7 Å, which ranks 0.76 J/m² behind: electron barrier 0.13 eV, hole barrier 2.69 eV, dipole −0.16 eV and work of separation 1.87 J/m², with a bare work function of 4.23 eV for LaSn₃ and Sn–O nearest across (its joined cell's furthest atom, of La, moved 1.69 Å; less sure, for charge in r²SCAN's own bands and a rearranged joined cell)"], "bonding": "shortest distance across 2.10 Å (Sn–O, the film's atom first); contacts within 1.17 times their covalent radii and 0.7 Å of both atoms' shortest: Sn–O 2.9 per nm² at 2.10–2.18 Å, La–O 7.7 per nm² at 2.20–2.77 Å, Sn–Sn 1.9 per nm² at 2.86–3.15 Å", "structure": {"cell_A": [[0.0, 8.66, 0.0], [-11.969, 0.0, 0.0], [0.0, 0.0, 50.4]], "symbols": "Zn Zn Zn Zn O O O O O O Sn Sn O O Zn Zn Zn Zn O O O O O O Sn Sn O O Zn Zn Zn Zn O O O O O O Sn Sn O O Zn Zn Zn Zn O O O O O O Sn Sn O O Zn Zn Zn Zn O O O O O O Sn Sn O O Zn Zn Zn Zn O O O O O O Sn Sn O O Zn Zn Zn Zn O O O O O O Sn Sn O O Zn Zn Zn Zn O O O O O O Sn Sn O O Zn Zn Zn Zn O O O O O O Sn Sn O O Zn Zn Zn Zn O O O O O O Sn Sn O O Zn Zn Zn Zn O O O O O O Sn Sn O O Zn Zn Zn Zn O O O O O O Sn Sn O O Zn Zn Zn Zn O O O O O O Sn Sn O O Zn Zn Zn Zn O O O O O O Sn Sn O O Zn Zn Zn Zn O O O O O O Sn Sn O O Zn Zn Zn Zn O O O O O O Sn Sn O O Sn Sn La Sn Sn Sn La Sn Sn Sn La Sn Sn Sn La Sn Sn Sn La Sn Sn Sn La Sn Sn Sn La Sn Sn Sn La Sn Sn Sn La Sn Sn Sn La Sn Sn Sn La Sn Sn Sn La Sn", "substrate_atoms": 224, "positions_from_the_learned_potential_A": [[-4.49, 6.5, 7.22], [-1.5, 6.49, 7.22], [-5.98, 3.57, 7.41], [-2.99, 0.75, 7.41], [-4.53, 8.42, 6.98], [-4.45, 4.57, 6.98], [-1.46, 8.42, 6.98], [-1.54, 4.57, 6.98], [-2.99, 6.36, 8.53], [-5.98, 6.63, 8.53], [-2.99, 4.29, 8.37], [-5.98, 0.03, 8.37], [-2.99, 2.26, 8.56], [-5.99, 2.07, 8.56], [-1.5, 2.16, 10.07], [-4.49, 2.16, 10.07], [-2.99, 7.51, 10.1], [-5.98, 5.48, 10.1], [-1.6, 4.27, 10.02], [-1.39, 0.06, 10.02], [-4.38, 4.27, 10.02], [-4.59, 0.06, 10.02], [-5.99, 2.04, 11.5], [-2.99, 2.29, 11.5], [-5.98, 0.0, 11.58], [-2.99, 4.33, 11.58], [-5.98, 6.62, 11.68], [-2.99, 6.37, 11.68], [-4.49, 6.49, 13.14], [-1.5, 6.49, 13.14], [-5.98, 3.11, 13.14], [-2.99, 1.22, 13.14], [-4.59, 8.65, 13.14], [-4.39, 4.34, 13.14], [-1.4, 8.65, 13.14], [-1.59, 4.34, 13.14], [-2.99, 6.37, 14.59], [0.0, 6.62, 14.59], [-2.99, 4.33, 14.69], [-0.0, 0.0, 14.69], [-2.99, 2.29, 14.8], [0.0, 2.04, 14.8], [-1.5, 2.16, 16.25], [-4.49, 2.16, 16.25], [-2.99, 7.44, 16.25], [-5.98, 5.55, 16.25], [-1.59, 4.32, 16.25], [-1.4, 0.01, 16.25], [-4.39, 4.32, 16.25], [-4.59, 0.01, 16.25], [-5.98, 2.04, 17.71], [-2.99, 2.29, 17.71], [-5.98, 0.0, 17.81], [-2.99, 4.33, 17.81], [0.0, 6.62, 17.92], [-2.99, 6.37, 17.92], [-4.49, 6.49, 19.37], [-1.5, 6.49, 19.37], [0.0, 3.11, 19.37], [-2.99, 1.22, 19.37], [-4.59, 8.65, 19.37], [-4.39, 4.34, 19.37], [-1.4, 8.65, 19.37], [-1.59, 4.34, 19.37], [-2.99, 6.37, 20.83], [0.0, 6.62, 20.83], [-2.99, 4.33, 20.93], [-5.98, 0.0, 20.93], [-2.99, 2.29, 21.04], [-5.98, 2.04, 21.04], [-1.5, 2.16, 22.49], [-4.49, 2.16, 22.49], [-2.99, 7.44, 22.49], [-5.98, 5.55, 22.49], [-1.59, 4.32, 22.49], [-1.4, 0.01, 22.49], [-4.39, 4.32, 22.49], [-4.59, 0.01, 22.49], [-5.98, 2.04, 23.94], [-2.99, 2.29, 23.94], [-5.98, 0.0, 24.05], [-2.99, 4.33, 24.05], [-5.98, 6.62, 24.15], [-2.99, 6.37, 24.15], [-4.48, 6.5, 25.58], [-1.53, 6.5, 25.56], [-5.96, 3.08, 25.61], [-2.99, 1.25, 25.6], [-4.58, 0.02, 25.63], [-4.39, 4.33, 25.62], [-1.41, 0.02, 25.61], [-1.63, 4.33, 25.66], [-3.02, 6.36, 27.09], [-11.96, 6.68, 26.89], [-3.06, 4.33, 27.25], [-5.96, 0.02, 27.2], [-2.96, 2.26, 27.34], [-5.93, 2.05, 27.35], [-1.43, 2.23, 28.64], [-4.39, 2.09, 28.81], [-2.99, 7.44, 28.69], [-6.08, 5.45, 28.43], [-1.52, 4.33, 28.66], [-1.38, 8.6, 28.75], [-4.54, 4.24, 28.65], [-4.6, 8.64, 28.84], [-6.13, 2.45, 30.4], [-3.17, 2.54, 30.42], [-5.97, 8.16, 30.43], [-1.43, 5.02, 30.66], [-0.05, 6.29, 29.96], [-3.03, 6.34, 30.45], [-10.47, 6.5, 7.22], [-7.48, 6.49, 7.22], [-11.97, 3.57, 7.41], [-8.98, 0.75, 7.41], [-10.52, 8.42, 6.98], [-10.43, 4.57, 6.98], [-7.44, 8.42, 6.98], [-7.52, 4.57, 6.98], [-8.98, 6.36, 8.53], [-11.97, 6.63, 8.53], [-8.97, 4.29, 8.37], [-11.97, 0.03, 8.37], [-8.98, 2.26, 8.56], [-0.0, 2.07, 8.56], [-7.48, 2.16, 10.07], [-10.47, 2.16, 10.07], [-8.98, 7.51, 10.1], [-11.97, 5.48, 10.1], [-7.58, 4.27, 10.02], [-7.38, 0.06, 10.02], [-10.37, 4.27, 10.02], [-10.58, 0.06, 10.02], [-0.0, 2.04, 11.5], [-8.98, 2.29, 11.5], [0.0, 0.0, 11.58], [-8.98, 4.33, 11.58], [-11.97, 6.62, 11.68], [-8.98, 6.37, 11.68], [-10.47, 6.49, 13.14], [-7.48, 6.49, 13.14], [0.0, 3.11, 13.14], [-8.98, 1.22, 13.14], [-10.57, 8.65, 13.14], [-10.38, 4.34, 13.14], [-7.38, 8.65, 13.14], [-7.58, 4.34, 13.14], [-8.98, 6.37, 14.59], [-5.98, 6.62, 14.59], [-8.98, 4.33, 14.69], [-5.98, 0.0, 14.69], [-8.98, 2.29, 14.8], [-5.98, 2.04, 14.8], [-7.48, 2.16, 16.25], [-10.47, 2.16, 16.25], [-8.98, 7.44, 16.25], [-11.97, 5.55, 16.25], [-7.58, 4.32, 16.25], [-7.38, 0.01, 16.25], [-10.38, 4.32, 16.25], [-10.57, 0.01, 16.25], [0.0, 2.04, 17.71], [-8.98, 2.29, 17.71], [0.0, 0.0, 17.81], [-8.98, 4.33, 17.81], [-5.98, 6.62, 17.92], [-8.98, 6.37, 17.92], [-10.47, 6.49, 19.37], [-7.48, 6.49, 19.37], [-5.98, 3.11, 19.37], [-8.98, 1.22, 19.37], [-10.57, 8.65, 19.37], [-10.38, 4.34, 19.37], [-7.38, 8.65, 19.37], [-7.58, 4.34, 19.37], [-8.98, 6.37, 20.83], [-5.98, 6.62, 20.83], [-8.98, 4.33, 20.93], [0.0, 0.0, 20.93], [-8.98, 2.29, 21.04], [-11.97, 2.04, 21.04], [-7.48, 2.16, 22.49], [-10.47, 2.16, 22.49], [-8.98, 7.44, 22.49], [0.0, 5.55, 22.49], [-7.58, 4.32, 22.49], [-7.38, 0.01, 22.49], [-10.38, 4.32, 22.49], [-10.57, 0.01, 22.49], [-11.97, 2.04, 23.94], [-8.98, 2.29, 23.94], [0.0, 0.0, 24.05], [-8.98, 4.33, 24.05], [-11.97, 6.62, 24.15], [-8.98, 6.37, 24.15], [-10.45, 6.52, 25.54], [-7.49, 6.51, 25.57], [-0.03, 3.11, 25.57], [-8.97, 1.23, 25.6], [-10.56, 0.01, 25.61], [-10.38, 4.32, 25.61], [-7.37, 0.01, 25.64], [-7.56, 4.31, 25.62], [-8.99, 6.32, 27.02], [-6.0, 6.66, 26.98], [-8.97, 4.26, 27.13], [-0.01, 0.03, 27.15], [-8.95, 2.22, 27.32], [-11.92, 2.05, 27.25], [-7.42, 2.2, 28.74], [-10.46, 2.1, 28.82], [-8.93, 7.52, 28.53], [-11.85, 5.38, 28.22], [-7.69, 4.36, 28.76], [-7.3, 8.64, 28.79], [-10.37, 4.21, 28.67], [-10.57, 8.65, 28.71], [-0.13, 1.99, 30.13], [-8.88, 2.36, 30.26], [-11.91, 8.34, 30.31], [-9.11, 4.52, 30.3], [-5.95, 6.16, 30.25], [-8.97, 6.6, 30.27], [-10.51, 1.48, 43.42], [-8.18, 4.84, 43.42], [-7.35, 1.71, 42.0], [-9.35, 7.48, 42.11], [-8.39, 4.54, 40.31], [-10.3, 1.76, 40.31], [-9.34, 7.48, 38.72], [-7.35, 1.7, 38.72], [-10.34, 1.7, 37.06], [-8.35, 4.59, 37.06], [-7.39, 1.68, 35.39], [-9.28, 7.39, 35.54], [-7.97, 4.58, 33.64], [-10.51, 1.59, 33.89], [-9.21, 7.49, 32.28], [-7.54, 1.87, 31.83], [-2.53, 4.36, 43.42], [-0.2, 7.73, 43.42], [-11.34, 4.6, 42.0], [-1.37, 1.71, 42.11], [-0.41, 7.43, 40.31], [-2.32, 4.65, 40.31], [-1.37, 1.7, 38.72], [-11.34, 4.59, 38.72], [-2.36, 4.59, 37.06], [-0.37, 7.48, 37.06], [-11.36, 4.6, 35.56], [-1.4, 1.72, 35.38], [-0.34, 7.6, 33.85], [-2.54, 4.63, 33.9], [-1.6, 2.01, 31.87], [-10.91, 4.36, 32.5], [-6.52, 7.25, 43.42], [-4.19, 1.96, 43.42], [-3.36, 7.48, 42.0], [-5.36, 4.6, 42.11], [-4.4, 1.65, 40.31], [-6.31, 7.54, 40.31], [-5.35, 4.59, 38.72], [-3.36, 7.48, 38.72], [-6.35, 7.48, 37.06], [-4.36, 1.7, 37.06], [-3.34, 7.49, 35.5], [-5.32, 4.56, 35.35], [-4.35, 1.89, 33.97], [-6.24, 7.2, 33.84], [-4.79, 4.28, 31.0], [-3.38, 7.61, 32.17]], "relaxed_positions_A": [[-4.49, 6.5, 7.22], [-1.5, 6.49, 7.22], [-5.98, 3.57, 7.41], [-2.99, 0.75, 7.41], [-4.53, 8.42, 6.98], [-4.45, 4.57, 6.98], [-1.46, 8.42, 6.98], [-1.54, 4.57, 6.98], [-2.99, 6.36, 8.53], [-5.98, 6.63, 8.53], [-2.99, 4.29, 8.37], [-5.98, 0.03, 8.37], [-2.99, 2.26, 8.56], [-5.99, 2.07, 8.56], [-1.5, 2.16, 10.07], [-4.49, 2.16, 10.07], [-2.99, 7.51, 10.1], [-5.98, 5.48, 10.1], [-1.6, 4.27, 10.02], [-1.39, 0.06, 10.02], [-4.38, 4.27, 10.02], [-4.59, 0.06, 10.02], [-5.99, 2.04, 11.5], [-2.99, 2.29, 11.5], [-5.98, 0.0, 11.58], [-2.99, 4.33, 11.58], [-5.98, 6.62, 11.68], [-2.99, 6.37, 11.68], [-4.49, 6.49, 13.14], [-1.5, 6.49, 13.14], [-5.98, 3.11, 13.14], [-2.99, 1.22, 13.14], [-4.59, 8.65, 13.14], [-4.39, 4.34, 13.14], [-1.4, 8.65, 13.14], [-1.59, 4.34, 13.14], [-2.99, 6.37, 14.59], [0.0, 6.62, 14.59], [-2.99, 4.33, 14.69], [0.0, 0.0, 14.69], [-2.99, 2.29, 14.8], [0.0, 2.04, 14.8], [-1.5, 2.16, 16.25], [-4.49, 2.16, 16.25], [-2.99, 7.44, 16.25], [-5.98, 5.55, 16.25], [-1.59, 4.32, 16.25], [-1.4, 0.01, 16.25], [-4.39, 4.32, 16.25], [-4.59, 0.01, 16.25], [-5.98, 2.04, 17.71], [-2.99, 2.29, 17.71], [-5.98, 0.0, 17.81], [-2.99, 4.33, 17.81], [0.0, 6.62, 17.92], [-2.99, 6.37, 17.92], [-4.49, 6.49, 19.37], [-1.5, 6.49, 19.37], [0.0, 3.11, 19.37], [-2.99, 1.22, 19.37], [-4.59, 8.65, 19.37], [-4.39, 4.34, 19.37], [-1.4, 8.65, 19.37], [-1.59, 4.34, 19.37], [-2.99, 6.37, 20.83], [0.0, 6.62, 20.83], [-2.99, 4.33, 20.93], [-5.98, 0.0, 20.93], [-2.99, 2.29, 21.04], [-5.98, 2.04, 21.04], [-1.5, 2.16, 22.49], [-4.49, 2.16, 22.49], [-2.99, 7.44, 22.49], [-5.98, 5.55, 22.49], [-1.59, 4.32, 22.49], [-1.4, 0.01, 22.49], [-4.39, 4.32, 22.49], [-4.59, 0.01, 22.49], [-5.98, 2.04, 23.94], [-2.99, 2.29, 23.94], [-5.98, 0.0, 24.05], [-2.99, 4.33, 24.05], [-5.98, 6.62, 24.15], [-2.99, 6.37, 24.15], [-4.48, 6.5, 25.59], [-1.53, 6.49, 25.58], [-5.96, 3.09, 25.62], [-2.99, 1.24, 25.62], [-4.58, 0.01, 25.62], [-4.39, 4.33, 25.61], [-1.41, 0.01, 25.6], [-1.63, 4.33, 25.64], [-3.02, 6.35, 27.07], [-11.96, 6.68, 26.89], [-3.05, 4.32, 27.25], [-5.96, 0.02, 27.2], [-2.97, 2.26, 27.34], [-5.95, 2.04, 27.33], [-1.47, 2.22, 28.68], [-4.41, 2.08, 28.84], [-2.99, 7.44, 28.69], [-6.08, 5.45, 28.42], [-1.51, 4.34, 28.64], [-1.37, 8.6, 28.74], [-4.54, 4.24, 28.63], [-4.6, 8.64, 28.8], [-6.08, 2.4, 30.36], [-3.12, 2.54, 30.37], [-5.95, 8.16, 30.45], [-1.47, 5.02, 30.64], [-0.08, 6.3, 29.96], [-3.04, 6.36, 30.43], [-10.47, 6.5, 7.22], [-7.48, 6.49, 7.22], [-11.97, 3.57, 7.41], [-8.98, 0.75, 7.41], [-10.52, 8.42, 6.98], [-10.43, 4.57, 6.98], [-7.44, 8.42, 6.98], [-7.52, 4.57, 6.98], [-8.98, 6.36, 8.53], [-11.97, 6.63, 8.53], [-8.97, 4.29, 8.37], [-11.97, 0.03, 8.37], [-8.98, 2.26, 8.56], [-0.0, 2.07, 8.56], [-7.48, 2.16, 10.07], [-10.47, 2.16, 10.07], [-8.98, 7.51, 10.1], [-11.97, 5.48, 10.1], [-7.58, 4.27, 10.02], [-7.38, 0.06, 10.02], [-10.37, 4.27, 10.02], [-10.58, 0.06, 10.02], [-0.0, 2.04, 11.5], [-8.98, 2.29, 11.5], [0.0, 0.0, 11.58], [-8.98, 4.33, 11.58], [-11.97, 6.62, 11.68], [-8.98, 6.37, 11.68], [-10.47, 6.49, 13.14], [-7.48, 6.49, 13.14], [0.0, 3.11, 13.14], [-8.98, 1.22, 13.14], [-10.57, 8.65, 13.14], [-10.38, 4.34, 13.14], [-7.38, 8.65, 13.14], [-7.58, 4.34, 13.14], [-8.98, 6.37, 14.59], [-5.98, 6.62, 14.59], [-8.98, 4.33, 14.69], [-5.98, 0.0, 14.69], [-8.98, 2.29, 14.8], [-5.98, 2.04, 14.8], [-7.48, 2.16, 16.25], [-10.47, 2.16, 16.25], [-8.98, 7.44, 16.25], [-11.97, 5.55, 16.25], [-7.58, 4.32, 16.25], [-7.38, 0.01, 16.25], [-10.38, 4.32, 16.25], [-10.57, 0.01, 16.25], [0.0, 2.04, 17.71], [-8.98, 2.29, 17.71], [0.0, 0.0, 17.81], [-8.98, 4.33, 17.81], [-5.98, 6.62, 17.92], [-8.98, 6.37, 17.92], [-10.47, 6.49, 19.37], [-7.48, 6.49, 19.37], [-5.98, 3.11, 19.37], [-8.98, 1.22, 19.37], [-10.57, 8.65, 19.37], [-10.38, 4.34, 19.37], [-7.38, 8.65, 19.37], [-7.58, 4.34, 19.37], [-8.98, 6.37, 20.83], [-5.98, 6.62, 20.83], [-8.98, 4.33, 20.93], [0.0, 0.0, 20.93], [-8.98, 2.29, 21.04], [-11.97, 2.04, 21.04], [-7.48, 2.16, 22.49], [-10.47, 2.16, 22.49], [-8.98, 7.44, 22.49], [0.0, 5.55, 22.49], [-7.58, 4.32, 22.49], [-7.38, 0.01, 22.49], [-10.38, 4.32, 22.49], [-10.57, 0.01, 22.49], [-11.97, 2.04, 23.94], [-8.98, 2.29, 23.94], [0.0, 0.0, 24.05], [-8.98, 4.33, 24.05], [-11.97, 6.62, 24.15], [-8.98, 6.37, 24.15], [-10.45, 6.52, 25.55], [-7.49, 6.51, 25.58], [-0.03, 3.11, 25.59], [-8.97, 1.22, 25.6], [-10.57, 0.02, 25.59], [-10.38, 4.32, 25.6], [-7.37, 0.01, 25.62], [-7.57, 4.31, 25.61], [-8.98, 6.31, 27.01], [-5.99, 6.66, 26.96], [-8.97, 4.25, 27.14], [-0.01, 0.04, 27.15], [-8.95, 2.22, 27.31], [-11.94, 2.06, 27.25], [-7.42, 2.18, 28.74], [-10.47, 2.11, 28.83], [-8.92, 7.52, 28.53], [-11.83, 5.38, 28.23], [-7.67, 4.34, 28.74], [-7.29, 8.63, 28.78], [-10.35, 4.22, 28.68], [-10.56, 8.65, 28.68], [-0.12, 1.97, 30.12], [-8.86, 2.34, 30.24], [-11.9, 8.34, 30.29], [-9.06, 4.51, 30.32], [-5.96, 6.15, 30.24], [-8.97, 6.6, 30.25], [-10.52, 1.53, 43.45], [-8.19, 4.9, 43.45], [-7.36, 1.77, 42.02], [-9.36, 7.54, 42.13], [-8.4, 4.6, 40.34], [-10.31, 1.82, 40.34], [-9.35, 7.53, 38.74], [-7.36, 1.76, 38.74], [-10.35, 1.76, 37.09], [-8.36, 4.65, 37.09], [-7.38, 1.74, 35.45], [-9.31, 7.48, 35.52], [-8.0, 4.61, 33.6], [-10.49, 1.62, 33.92], [-9.26, 7.5, 32.24], [-7.5, 1.91, 31.83], [-2.54, 4.42, 43.45], [-0.21, 7.79, 43.45], [-11.35, 4.65, 42.02], [-1.38, 1.77, 42.13], [-0.42, 7.48, 40.34], [-2.33, 4.71, 40.34], [-1.37, 1.76, 38.74], [-11.35, 4.65, 38.74], [-2.37, 4.65, 37.09], [-0.38, 7.53, 37.09], [-11.37, 4.64, 35.54], [-1.38, 1.71, 35.4], [-0.35, 7.62, 33.85], [-2.54, 4.62, 33.91], [-1.6, 2.02, 31.9], [-10.96, 4.31, 32.45], [-6.53, 7.31, 43.45], [-4.2, 2.01, 43.45], [-3.37, 7.54, 42.02], [-5.37, 4.65, 42.13], [-4.41, 1.71, 40.34], [-6.32, 7.59, 40.34], [-5.36, 4.65, 38.74], [-3.37, 7.53, 38.74], [-6.36, 7.53, 37.09], [-4.37, 1.76, 37.09], [-3.37, 7.51, 35.51], [-5.35, 4.62, 35.36], [-4.38, 1.92, 33.96], [-6.3, 7.25, 33.88], [-4.8, 4.29, 30.99], [-3.37, 7.64, 32.17]], "largest_force_eV_per_A": 0.056}, "notes_on_the_results": {"warnings": ["The Fermi level has reached r²SCAN's own conduction band, whose carriers hold it back, so the barriers are less sure. The edges are read just behind the relaxed atoms.", "The joined cell has rearranged, moving an atom of Sn in Zn₂SnO₄ by 1.7 Å and an atom of La in LaSn₃ by 1.3 Å, and another search could end elsewhere."]}, "run_times": ["structure search with the learned potential PET-MAD and D3 (272 atoms): 1,695 s on 16 vCPUs (AMD EPYC).", "r²SCAN+rVV10 potentials and edges of a bulk crystal in our DFT code (14 atoms): 10 s on 16 vCPUs (AMD EPYC).", "HSE06 band edges of a bulk crystal in our DFT code (14 atoms): 15 s on 16 vCPUs (AMD EPYC).", "r²SCAN+rVV10 relaxation of a slab in our DFT code, 7 runs (48 to 272 atoms): 43 to 2,505 s each on 16 vCPUs (AMD EPYC, Intel Xeon).", "r²SCAN+rVV10 single point of a slab in our DFT code, 4 runs (224 to 272 atoms): 257 to 866 s each on 60 vCPUs (AMD EPYC, Intel Xeon).", "r²SCAN+rVV10 single point of a slab in our DFT code, 3 runs (48 atoms): 70 to 139 s each on 16 vCPUs (AMD EPYC, Intel Xeon)."]}